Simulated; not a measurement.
{"formula": "Cu3TaTe3Se", "space_group": "R3m", "property": "quasiparticle band gap", "method": {"name": "G₀W₀ from r²SCAN with the DFT code's correction for the incomplete basis, without phonons or spin–orbit coupling, but for the values that name the coupling", "program": "The DFT code, with the basis correction from", "known_error": "In our tests on 40 compounds of Cu, G₀W₀ from r²SCAN with the basis correction and the self-energy's diagonal alone missed 26 measured band gaps by 0.3 eV on average (by 14% in the median) and by 0.8 at worst, and was too wide in 6 and too narrow in 20. It lay from 0.19 eV below to 0.78 eV above the 14 measured optical gaps, which excitons can lower, and differed from them by 7% in the median. Spin–orbit coupling was included in those tests."}, "notes": ["For the gap with spin–orbit coupling, each band edge is moved as the coupling moves it in r²SCAN.", "Coordinates of k are in the reciprocal axes of the conventional cell."], "structure": {"cell": {"a": 8.21, "c": 10.213}, "sites": [["Cu", "9b", 0.1645, 0.8355, 0], ["Ta", "3a", 0, 0, 0.1674], ["Te", "9b", 0.1757, 0.8243, 0.2537], ["Se", "3a", 0, 0, 0.9283]], "relaxed_in": "r²SCAN+rVV10", "starting_structure": "a guess, made by putting other elements into another crystal's structure, and relaxing or resizing it with learned potentials"}, "values": {"band_gap_eV": 1.89, "gap_type": "indirect", "valence_top_at": "zone-boundary point k = (0, 0, 1.5)", "conduction_bottom_at": "zone-boundary point k = (0.5, 0, 0.5)", "least_direct_gap_eV": 2.46, "least_direct_gap_at": "zone-boundary point k = (0.5, 0, 0.5)", "numerical_error_eV": 0.25, "quasiparticle_weight_at_valence_top": 0.75, "quasiparticle_weight_at_conduction_bottom": 0.75, "gap_between_the_same_states_in_r²SCAN_eV": 1.24, "gap_between_the_same_states_with_bare_exchange_eV": 7.7, "band_gap_with_spin_orbit_eV": 1.83, "least_direct_gap_with_spin_orbit_eV": 2.39}, "ground_state": {"method": "r²SCAN+rVV10", "program": "dft", "energy_above_hull_meV_per_atom": 2, "band_gap_eV": 1.22, "band_gap_with_spin_orbit_eV": 1.16, "magnetic_order": "none"}, "notes_on_the_results": {"notes": ["G₀W₀ starts from r²SCAN without rVV10, whose gap on this structure is 1.24 eV.", "On 64 k-points, with the screening and the empty bands cut off at 100 eV, G₀W₀'s gap is an unconverged 1.80 eV between the final edge states. Extrapolating the mesh, from 32 and 64 points, changes that by 0.00 eV. The DFT code's own correction for the incomplete basis, taken from two further runs on that finer mesh, one without it and one with it and with the program's own choice of bands and screening cutoff, changes it by +0.08 eV. The numerical error is about ±0.25 eV, mostly from the basis. The basis's share of that error isn't measured for this crystal, but is taken as 40% of the correction, and at least 0.25 eV.", "The compact d levels of Cu converge very slowly with the basis in GW, so where they form a band edge, the gap rests on the DFT code's correction for that basis, and may be off by a few tenths of an eV.", "As is usual, this G₀W₀ takes only the self-energy's diagonal, and linearises the quasiparticle equation. The weights Z are from the runs without the basis correction.", "The DFT code gives the quasiparticle levels and their correction for the basis, and our own scripts extrapolate them in k-points and interpolate them onto a denser mesh of k-points."]}, "run_times": {"this_property": ["G₀W₀@r²SCAN quasiparticle energies with their ground state (8 atoms, 32 k-points, 518 bands, 100 eV screening cutoff): 54 s on 4 vCPUs (Intel Xeon).", "G₀W₀@r²SCAN quasiparticle energies with their ground state (8 atoms, 4×4×4 k-mesh, 518 bands, 100 eV screening cutoff): 27 s on 16 vCPUs (Intel Xeon).", "G₀W₀@r²SCAN quasiparticle energies without the basis correction, with their ground state (8 atoms, 4×4×4 k-mesh, 518 bands, 100 eV screening cutoff): 67 s on 4 vCPUs (Intel Xeon).", "G₀W₀@r²SCAN quasiparticle energies with the basis correction, with their ground state (8 atoms, 4×4×4 k-mesh, 343 bands, 100 eV screening cutoff): 67 s on 4 vCPUs (Intel Xeon).", "r²SCAN single point, 2 runs (8 atoms): 11 s (54 k-points) and 22 s (200 k-points) on 4 vCPUs (AMD EPYC).", "r²SCAN single point with band energies, 2 runs (8 atoms, 54 k-points): 16 s (bands at 21 k-points) and 17 s (bands at 36 k-points) on 4 vCPUs (AMD EPYC).", "r²SCAN+SOC single point with band energies (8 atoms, 54 k-points, with a search for the band edges over many further k-points): 26 s on 16 vCPUs (Intel Xeon).", "r²SCAN single point with band energies (8 atoms, 54 k-points, bands at 2 k-points): 15 s on 4 vCPUs (Intel Xeon).", "r²SCAN+rVV10 single point with band energies (8 atoms, 54 k-points, bands at 2 k-points): 18 s on 4 vCPUs (Intel Xeon).", "Together these used 33 vCPU-minutes."]}}